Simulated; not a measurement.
{"material": "P4/n SrBr₂(100) on Cccm SrGa₂Te₄(110)", "family": "junctions of semiconductors and insulators", "design": {"substrate": "SrGa2Te4", "film": "SrBr2", "fit": 1}, "method": "One abrupt interface between two stoichiometric slabs in vacuum, at 0 K, with the film strained to the substrate. Indices are on the axes of each space group's standard setting. Each crystal was relaxed beforehand in r²SCAN+rVV10 in VASP. The learned potential PET-MAD ranked its faces and endings, and with D3 chose the arrangement, and but for magnetic metals and some other magnets set the film's thinning and inner displacements and each slab's far face, which DFT holds as they are. r²SCAN+rVV10 in our DFT code (PAW, 480 eV, dipole correction) relaxed up to 6 Å on each side of the interface, and the same atoms of each slab alone, for up to three pairs of endings. The values are those of the pair with the highest work of separation less the cost of its two cuts, which is the potential's less what the bare slabs gain in DFT. Band edges are those of the unstrained bulk crystals in HSE06, plus any spin–orbit shift from r²SCAN in VASP, lined up by the atoms' potentials in each slab's middle, and followed to the interface along any field there.", "check_against_measurements": {"summary": "The valence offsets were compared with published measurements on 103 pairs, whatever face was measured, and the conduction offsets on 40, many of them derived from measured gaps. They were 0.91 and 0.93 eV off (root mean square). Half of the valence offsets were within 0.38 eV, but 19 missed by over 1 eV, and the worst by 3.9 eV. Sorted afterwards, those with a face that is said to be made neutral by a partly filled plane, or with a warning of a field, did no better than predicting no change, and those with a gap of over 6 eV were about 1.2 eV off. The work and the dipole are unchecked. About a fifth of the library was added after this comparison: most of its magnets, ordered alloys and semimetals, every crystal of over 24 atoms, and those with Pr, Nd or a noble gas.", "properties": {"valence offset": {"bar": "missed, with a mean error in a change of 0.92 eV, against a bar of 0.35 and 1.76 for predicting no change", "least_change_taken_as_resolved": "0.95 eV"}, "conduction offset": {"bar": "missed, with a mean error in a change of 0.70 eV, against a bar of 0.35 and 1.42 for predicting no change", "least_change_taken_as_resolved": "0.95 eV"}}}, "known_limit": "Our DFT code often warns that a k-mesh, which is shifted off Γ, lacks the crystal's symmetry. For 107 bulk crystals with that warning, the HSE06 gaps were within 0.1 eV of VASP's. Its effect on the slabs is untested.", "warnings": ["Only those faces of SrBr₂ that have small cells were tried, so it may have one of lower energy.", "Nothing tests how far the two crystals would react in time, or whether this interface could be grown. Other faces, endings or oxygen contents can give very different values."], "caution": "Some of these results are doubtful; see the notes after them.", "substrate": {"formula": "SrGa2Te4", "space_group": "Cccm", "lattice_lengths_A": [6.724, 11.68, 11.715], "face": "(110)", "cells_in_the_ending": 1, "outer_planes_before_relaxing": "Te, Te at 1.1 Å, Ga₂ at 1.4 Å, Te at 2.0 Å (the cut goes through a plane of Te₂, and leaves it partly filled, with Te)", "on_the_relaxed_bare_face": "each element's outermost atom lies at a depth of 0.0 Å for Te, 1.7 Å for Ga and 2.8 Å for Sr", "hse06_gap_eV": 0.85, "r2scan_rvv10_gap_without_spin_orbit_coupling_eV": 0.66, "spin_orbit_coupling_included": true, "bare_ionisation_energy_eV": 5.85, "bare_electron_affinity_eV": 5.01}, "film": {"formula": "SrBr2", "space_group": "P4/n", "lattice_lengths_A": [11.598, 11.598, 7.085], "face": "(100)", "cells_in_the_ending": 1, "outer_planes_before_relaxing": "Br, Br at 0.9 Å, Sr₂ at 1.6 Å, Br₂ at 2.3 Å (the cut goes through a plane of Br₂, and leaves it partly filled, with Br)", "on_the_relaxed_bare_face": "each element's outermost atom lies at a depth of 0.0 Å for Br and 1.8 Å for Sr", "note": "The lattice lengths are the unstrained crystal's, and the bare levels the strained film's.", "hse06_gap_eV": 5.51, "r2scan_rvv10_gap_without_spin_orbit_coupling_eV": 5.03, "spin_orbit_coupling_included": true, "bare_ionisation_energy_eV": 7.62, "bare_electron_affinity_eV": 2.12}, "fit": "1 cell of SrBr₂(100) on 1 of SrGa₂Te₄(110), with [001] along [1-10], in 78.9 Å² and 116 atoms; the film is strained by +1.0% and −4.9% in the plane and +1.5% along its normal", "values": {"valence_offset_eV": -1.98, "conduction_offset_eV": 2.68, "work_of_separation_J_per_m2": 0.54, "shortest_distance_across_A": 2.49, "interface_dipole_eV": -0.21, "alignment": "straddling (type I), with the lower conduction edge in SrGa₂Te₄ and the higher valence edge in SrGa₂Te₄"}, "standard_errors": {}, "definitions": {"valence_offset_eV": "The film's valence edge less the substrate's.", "conduction_offset_eV": "The film's conduction edge less the substrate's.", "work_of_separation_J_per_m2": "The energy to part the interface into two relaxed slabs, with the film still strained.", "shortest_distance_across_A": "The shortest distance between an atom of the substrate and one of the film.", "interface_dipole_eV": "How far joining raises the film's levels against the substrate's, from where a common vacuum level puts them."}, "search": ["the learned potential PET-MAD, with D3's dispersion, relaxed 120 placings of 6 pairs of endings, and has a work of separation of 0.53 J/m² for this one", "SrGa₂Te₄ ends, before relaxing and in one cell of its face, in Te, Te at 1.1 Å, Ga₂ at 1.4 Å, Te at 2.0 Å (the cut goes through a plane of Te₂, and leaves it partly filled, with Te)", "SrBr₂ ends, before relaxing and in one cell of its face, in Br, Br at 0.9 Å, Sr₂ at 1.6 Å, Br₂ at 2.3 Å (the cut goes through a plane of Br₂, and leaves it partly filled, with Br)"], "other_endings": ["in the same DFT with SrGa₂Te₄ ending in SrTe, Te at 0.9 Å, Ga₂ at 1.5 Å, Te at 1.8 Å (the cut goes through a plane of Sr₂Te₂, and leaves it partly filled, with SrTe), which ranks 0.04 J/m² behind: valence offset −2.23 eV, conduction offset +2.43 eV, dipole +0.08 eV and work of separation 0.54 J/m², with a bare ionisation energy of 5.31 eV for SrGa₂Te₄ and Br–Ga nearest across (its joined cell's furthest atom, of Ga, moved 0.74 Å; less sure, for a rearranged bare slab)", "in the same DFT with SrBr₂ ending in Br₂, Sr₂ at 0.6 Å, Br₂ at 1.4 Å, SrBr₂ at 2.4 Å, which ranks 0.05 J/m² behind: valence offset −2.45 eV, conduction offset +2.21 eV, dipole −0.79 eV and work of separation 0.56 J/m², with a bare ionisation energy of 7.52 eV for SrBr₂ and Br–Ga nearest across (its joined cell's furthest atom, of Br, moved 1.88 Å; less sure, for a rearranged joined cell, a rearranged bare slab and the start of a reaction or of mixing)"], "bonding": "shortest distance across 2.49 Å (Br–Ga, the film's atom first); contacts within 1.17 times their covalent radii and 0.7 Å of both atoms' shortest: Br–Ga 1.3 per nm² at 2.49 Å, Br–Sr 1.3 per nm² at 3.06 Å, Sr–Te 3.8 per nm² at 3.25–3.88 Å", "structure": {"cell_A": [[6.738, 0.0, 0.0], [0.0, 11.715, 0.0], [0.0, 0.0, 61.44]], "symbols": "Te Te Ga Ga Te Sr Sr Te Te Te Ga Ga Te Te Te Te Ga Ga Te Sr Sr Te Te Te Ga Ga Te Te Te Te Ga Ga Te Sr Sr Te Te Te Ga Ga Te Te Te Te Ga Ga Te Sr Sr Te Te Te Ga Ga Te Te Br Br Sr Sr Br Br Sr Br Br Br Br Sr Sr Br Br Br Br Sr Sr Br Br Sr Br Br Br Br Sr Sr Br Br Br Br Sr Sr Br Br Sr Br Br Br Br Sr Sr Br Br Br Br Sr Sr Br Br Sr Br Br Br Br Sr Sr Br Br", "substrate_atoms": 56, "positions_from_the_learned_potential_A": [[1.87, 1.93, 6.77], [3.31, 6.07, 7.7], [0.72, 0.59, 8.44], [1.04, 5.94, 8.64], [4.96, 0.03, 8.87], [3.34, 3.02, 9.55], [3.36, 8.73, 9.9], [6.69, 3.88, 9.74], [6.7, 7.96, 9.83], [1.81, 0.01, 10.76], [5.89, 5.87, 11.3], [5.97, 11.71, 11.33], [3.28, 5.84, 11.64], [5.02, 2.04, 12.7], [5.02, 9.67, 12.7], [6.74, 5.86, 13.78], [4.11, 0.0, 14.11], [4.1, 5.86, 14.12], [1.54, 0.0, 14.67], [6.71, 2.93, 15.62], [6.71, 8.79, 15.62], [3.34, 3.82, 15.62], [3.34, 7.9, 15.62], [5.14, 0.0, 16.56], [2.58, 5.86, 17.11], [2.57, 0.0, 17.12], [6.68, 5.86, 17.45], [1.66, 2.04, 18.53], [1.66, 9.67, 18.53], [3.38, 5.86, 19.61], [0.75, 0.0, 19.94], [0.74, 5.86, 19.95], [4.93, 0.0, 20.5], [3.35, 2.93, 21.44], [3.35, 8.79, 21.44], [6.72, 3.82, 21.44], [6.72, 7.9, 21.44], [1.78, 0.0, 22.39], [5.97, 5.86, 22.94], [5.96, 0.0, 22.95], [3.33, 5.86, 23.28], [5.05, 2.04, 24.36], [5.05, 9.67, 24.36], [0.08, 5.88, 25.38], [4.1, 0.01, 25.75], [4.2, 5.82, 25.76], [1.52, 11.67, 26.33], [0.12, 3.05, 27.21], [6.64, 8.71, 27.3], [3.51, 3.87, 27.42], [3.34, 7.92, 27.15], [5.08, 11.63, 28.23], [2.61, 5.98, 28.75], [2.68, 10.75, 28.5], [0.1, 5.9, 29.06], [1.34, 9.59, 30.28], [0.53, 8.36, 54.67], [2.85, 3.56, 53.77], [5.68, 10.05, 52.79], [1.82, 6.19, 52.89], [5.97, 5.01, 52.08], [3.09, 11.62, 52.37], [4.35, 2.56, 51.32], [3.79, 8.15, 51.49], [0.44, 8.3, 50.96], [2.78, 4.89, 50.13], [6.32, 0.12, 50.35], [2.21, 10.23, 49.53], [5.38, 6.46, 49.32], [2.93, 1.41, 48.78], [6.12, 3.42, 48.69], [1.28, 7.23, 47.82], [4.55, 9.32, 47.79], [2.08, 4.2, 47.23], [5.41, 0.55, 47.1], [1.28, 10.77, 46.43], [4.55, 5.87, 46.36], [2.84, 8.3, 45.34], [3.74, 2.45, 45.34], [0.38, 2.44, 45.33], [4.56, 10.74, 44.32], [1.28, 5.83, 44.25], [5.41, 4.34, 43.58], [2.08, 0.69, 43.44], [4.55, 7.28, 42.88], [1.28, 9.38, 42.85], [6.22, 1.37, 41.94], [2.94, 3.46, 41.9], [5.41, 10.06, 41.35], [2.08, 6.41, 41.21], [6.21, 4.92, 40.54], [2.94, 0.01, 40.47], [4.65, 2.44, 39.45], [3.75, 8.3, 39.45], [0.38, 8.3, 39.45], [2.94, 4.88, 38.43], [6.22, 11.69, 38.36], [2.08, 10.2, 37.69], [5.41, 6.54, 37.56], [2.94, 1.43, 37.0], [6.22, 3.52, 36.97], [1.4, 7.32, 36.2], [4.58, 9.31, 36.02], [2.12, 4.26, 35.49], [5.33, 0.51, 35.32], [1.26, 10.62, 34.61], [4.61, 5.89, 34.59], [2.97, 8.24, 33.51], [3.76, 2.6, 33.28], [0.4, 2.33, 33.77], [4.66, 10.73, 32.57], [1.18, 5.86, 33.02], [5.82, 4.31, 31.78], [2.03, 0.46, 32.08], [3.85, 6.45, 30.86], [0.78, 2.27, 30.07]], "relaxed_positions_A": [[1.87, 1.93, 6.77], [3.31, 6.07, 7.7], [0.72, 0.59, 8.44], [1.04, 5.94, 8.64], [4.96, 0.03, 8.87], [3.34, 3.02, 9.55], [3.36, 8.73, 9.9], [6.69, 3.88, 9.74], [6.7, 7.96, 9.83], [1.81, 0.01, 10.76], [5.89, 5.87, 11.3], [5.97, 11.71, 11.33], [3.28, 5.84, 11.64], [5.02, 2.04, 12.7], [5.02, 9.67, 12.7], [6.74, 5.86, 13.78], [4.11, 0.0, 14.11], [4.1, 5.86, 14.12], [1.54, 0.0, 14.67], [6.71, 2.93, 15.62], [6.71, 8.79, 15.62], [3.34, 3.82, 15.62], [3.34, 7.9, 15.62], [5.14, 0.0, 16.56], [2.58, 5.86, 17.11], [2.57, 0.0, 17.12], [6.68, 5.86, 17.45], [1.66, 2.04, 18.53], [1.66, 9.67, 18.53], [3.38, 5.86, 19.61], [0.75, 0.0, 19.94], [0.74, 5.86, 19.95], [4.93, 0.0, 20.5], [3.35, 2.93, 21.44], [3.35, 8.79, 21.44], [6.72, 3.82, 21.44], [6.72, 7.9, 21.44], [1.78, 0.0, 22.39], [5.97, 5.86, 22.94], [5.96, 0.0, 22.95], [3.33, 5.86, 23.28], [5.05, 2.04, 24.36], [5.05, 9.67, 24.36], [0.08, 5.88, 25.38], [4.11, 0.01, 25.75], [4.19, 5.81, 25.76], [1.52, 11.67, 26.33], [0.13, 3.05, 27.2], [6.67, 8.71, 27.28], [3.52, 3.88, 27.45], [3.37, 7.91, 27.15], [5.07, 11.64, 28.25], [2.62, 5.99, 28.77], [2.64, 10.84, 28.55], [0.11, 5.91, 29.06], [1.35, 9.58, 30.27], [0.53, 8.36, 54.68], [2.84, 3.56, 53.78], [5.67, 10.05, 52.8], [1.81, 6.19, 52.9], [5.96, 5.01, 52.09], [3.08, 11.62, 52.38], [4.34, 2.56, 51.33], [3.78, 8.15, 51.5], [0.44, 8.3, 50.97], [2.77, 4.9, 50.14], [6.31, 0.12, 50.36], [2.2, 10.23, 49.54], [5.37, 6.46, 49.33], [2.92, 1.41, 48.79], [6.11, 3.42, 48.7], [1.27, 7.23, 47.83], [4.54, 9.32, 47.8], [2.07, 4.21, 47.24], [5.4, 0.55, 47.11], [1.27, 10.77, 46.43], [4.54, 5.87, 46.37], [2.84, 8.3, 45.35], [3.74, 2.45, 45.35], [0.37, 2.44, 45.34], [4.55, 10.74, 44.32], [1.27, 5.84, 44.26], [5.4, 4.34, 43.59], [2.08, 0.69, 43.45], [4.54, 7.29, 42.89], [1.27, 9.38, 42.86], [6.21, 1.37, 41.95], [2.93, 3.46, 41.91], [5.4, 10.06, 41.36], [2.07, 6.41, 41.22], [6.21, 4.92, 40.55], [2.93, 0.01, 40.48], [4.64, 2.45, 39.46], [3.74, 8.3, 39.46], [0.37, 8.3, 39.46], [2.93, 4.88, 38.44], [6.21, 11.69, 38.37], [2.08, 10.2, 37.7], [5.4, 6.54, 37.57], [2.94, 1.43, 37.01], [6.21, 3.52, 36.98], [1.39, 7.32, 36.22], [4.57, 9.32, 36.04], [2.11, 4.27, 35.49], [5.32, 0.51, 35.33], [1.24, 10.6, 34.63], [4.61, 5.89, 34.61], [2.98, 8.23, 33.53], [3.75, 2.61, 33.28], [0.39, 2.33, 33.79], [4.66, 10.73, 32.58], [1.16, 5.88, 33.02], [5.83, 4.28, 31.78], [2.02, 0.45, 32.12], [3.86, 6.46, 30.89], [0.83, 2.28, 30.08]], "largest_force_eV_per_A": 0.024}, "notes_on_the_results": {"warnings": ["SrGa₂Te₄'s bare levels, and so the dipole, are those of its partly filled plane, and may be far from a real surface's. So may the line-up, where the crystals hardly bond.", "SrBr₂'s bare levels, and so the dipole, are those of its partly filled plane, and may be far from a real surface's. So may the line-up, where the crystals hardly bond.", "The joined cell has rearranged, moving an atom of Br in SrBr₂ by 1.6 Å, and another search could end elsewhere.", "Alone, the slab of SrBr₂ has rearranged, moving an atom of Br by 1.3 Å. Its bare levels are that slab's, and the work is measured against it."]}, "run_times": ["structure search with the learned potential PET-MAD and D3 (116 atoms): 330 s on 16 vCPUs (AMD EPYC).", "r²SCAN+rVV10 potentials and edges of a bulk crystal in our DFT code, 2 runs (14 to 30 atoms): 12 to 19 s each on 16 vCPUs (Intel Xeon).", "HSE06 band edges of a bulk crystal in our DFT code (14 atoms): 17 s on 16 vCPUs (AMD EPYC).", "HSE06 band edges of a bulk crystal in our DFT code (30 atoms): 23 s on 60 vCPUs (AMD EPYC).", "r²SCAN+rVV10 relaxation of a slab in our DFT code, 7 runs (56 to 116 atoms): 85 to 426 s each on 16 vCPUs (AMD EPYC).", "r²SCAN+rVV10 single point of a slab in our DFT code, 7 runs (56 to 116 atoms): 35 to 571 s each on 16 vCPUs (AMD EPYC, Intel Xeon)."]}